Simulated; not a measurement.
{"formula": "La5InTe8", "space_group": "I-4", "property": "Bader charges", "method": {"name": "r²SCAN+rVV10, with Bader's analysis of the density", "program": "our DFT code", "known_error": "In our tests on over 100 crystals, our DFT code's and VASP's mean charges of an element differed by 0.01 e in the median, and by about 0.3 e at most, in perchlorates, where our DFT code's match a calculation with all the electrons."}, "notes": ["A Bader charge is not an oxidation state: in a salt it's usually smaller, and in an alloy it also counts how the atoms share the space.", "Our own script averages the atoms' charges, and gives any maximum of the density on a bond between two like atoms of a non-metal or metalloid to those atoms.", "The values leave out spin–orbit coupling.", "The remaining notes are on the crystal's structure and ground state.", "Without spin–orbit coupling, a narrow gap in r²SCAN+rVV10 of a compound of Sb, Te, Hg or Tl can be too wide as well as too narrow."], "structure": {"cell": {"a": 9.718, "c": 9.682}, "sites": [["La", "2a", 0, 0, 0], ["La", "8g", 0.1297, 0.2473, 0.6214], ["In", "2c", 0, 0.5, 0.25], ["Te", "8g", 0.0753, 0.3223, 0.9421], ["Te", "8g", 0.0769, 0.1697, 0.2981]], "relaxed_in": "r²SCAN+rVV10", "starting_structure": "a guess, made by putting other elements into another crystal's structure, and relaxing or resizing it with learned potentials"}, "values": {"mean_charges_e": {"La": 1.71, "In": 0.53, "Te": -1.13}, "mean_basin_volumes_Å3": {"La": 23.2, "In": 26.4, "Te": 39.3}}, "ground_state": {"method": "r²SCAN+rVV10", "program": "our DFT code", "energy_above_hull_meV_per_atom": 20, "magnetic_order": "none"}, "run_times": {"this_property": ["Our DFT code, r²SCAN+rVV10 single point with Bader charges (14 atoms, 96 k-points): 58 s on 4 vCPUs (AMD EPYC)."]}}